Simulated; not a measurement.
{"property": "how strain changes a point defect's energies", "host": "wurtzite ZnO", "formula": "ZnO", "defect": "vanadium on a site of Zn", "symbol": "V_Zn", "method": "Plane-wave PAW DFT, in a supercell of 300 sites with one k-point at Γ, Gaussian smearing of 0.01 eV and no symmetry, at 0 K and without vibrations, dispersion or spin–orbit coupling. Each charge starts from its own lowest site, structure and spin, which a search of many sites, rebonded shapes and random moves had found in r²SCAN and HSE06, without strain. HSE06 relaxed the atoms to 0.005 eV/Å without strain, and to 0.01 at each strain of the series. DD-r²SCAN and r²SCAN each moved the atoms again, without strain. Each method has its own lattice and elastic constants, and its cutoff's middle is 510 eV in HSE06, 570 eV in DD-r²SCAN and 570 eV in r²SCAN. DD-r²SCAN is a dielectric-dependent global hybrid on r²SCAN, whose 23.1% of exact exchange is the inverse of r²SCAN's optical permittivity. Each relaxed cell was searched for lower electronic states, with an open shell's net spin held. A strained one starts from the unstrained structure and magnetic order, so another form may come lower under strain. Dipoles come from the stress less the perfect supercell's, averaged over the defect's own symmetry. Charged formation energies have Kumagai and Oba's correction, with r²SCAN's static permittivity and its slope in the strain. Their dipoles take the band edge's own slope, in place of the program's estimated offset.", "known_error": "Against measurements, and as a share of their mean size, HSE06 missed the volumes of 12 dopants in Si, Ge, GaAs and diamond by 20% on average, the pressure shifts of 16 levels in Si, Ge, GaAs and InP by 19%, and the traceless dipoles of 6 defects in Si and diamond by 26%, with every clear sign right. Most of those levels' shifts are largely the band's own. No other host was checked, and so no oxide or nitride.", "definitions": "Strain and stress are positive in tension. The conventional cell's a lies along x and its b in the plane of x and y, and tensors are listed as xx, yy, zz, yz, xz and xy. The elastic dipole is minus the formation energy's slope in the strain, with the atoms' chemical potentials fixed. The relaxation volume is that energy's slope in the pressure, where 1 Å³ is 6.24 meV/GPa. It's the crystal's change of volume at a fixed number of sites. An atom's listed neighbours are only its nearest, and may leave out bonds that are over about a tenth longer. A charged defect's values depend on where its electrons go, and have the Fermi level tied to the valence band's top unless they name the conduction band. Where a strain splits either edge, dipoles and slopes take its mean, while the series takes the highest valence state and the lowest conduction one. Under biaxial strain the crystal is a film on the named plane with a free face, and under uniaxial stress a bar along the named direction with free sides, both by linear elasticity. Slopes are for the printed orientation under each equivalent plane or direction. The series takes at each sign the one that lowers the energy most, as if the defect could turn. Each charge is oriented and turned by itself, so the difference of two charges' printed slopes needn't be a level's. The values hold only for the printed form and its copies under the host's symmetry. Any form on an unlike site or along an unlike bond (basal instead of along c, or the reverse) wasn't strained, though it can lie close in energy and have slopes of the other sign.", "notes": [], "host_crystal": {"space_group": "P6_3mc", "a_b_c_Å": {"HSE06": [3.249, 3.249, 5.221], "DD-r²SCAN": [3.226, 3.226, 5.176], "r²SCAN": [3.236, 3.236, 5.211]}, "volume_per_atom_Å3": {"HSE06": 11.94, "DD-r²SCAN": 11.66, "r²SCAN": 11.81}, "bulk_modulus_GPa": {"HSE06": 145, "DD-r²SCAN": 158, "r²SCAN": 150}, "elastic_constants_in_HSE06_GPa": {"C11": 213, "C12": 121, "C13": 105, "C33": 219, "C44": 43, "C66": 46}, "band_gap_eV": {"HSE06": 2.52, "DD-r²SCAN": 3.41, "r²SCAN": 1.26}, "gap_under_pressure_meV_per_GPa": {"HSE06": 16.1, "DD-r²SCAN": 15.4, "r²SCAN": 10.3}, "dipole_to_add_per_unit_charge_for_the_conduction_band_in_HSE06_eV": [1.6, 1.6, 3.6, 0.0, 0.0, 0.0]}, "states": [{"charge": 3, "net_spin_μB": 0, "structure_in_HSE06": {"point_group_within_0.1_Å": "3m", "in_words": "One V has 4 O at 1.72 Å, and lies on a site of Zn, which in the perfect crystal has 4 neighbours at a mean 1.98 Å.", "nearest_atoms_Å": ["V 0.00 0.00 0.00", "O 0.00 -1.63 -0.55", "O 1.41 0.81 -0.55", "O -1.41 0.81 -0.55", "O 0.00 0.00 1.72"]}, "Bader_charges_and_volumes_in_HSE06": "V +2.32 e and 7.3 Å³; the perfect host's O -1.31 e and 13.4 Å³; the perfect host's Zn +1.31 e and 10.4 Å³", "elastic_dipole_eV": {"HSE06": [15.2, 15.2, 11.2, 0.0, 0.0, 0.0], "DD-r²SCAN": [15.3, 15.3, 11.3, 0.0, 0.0, 0.0], "r²SCAN": [15.1, 15.1, 11.7, 0.0, 0.0, 0.0]}, "relaxation_volume_Å3": {"HSE06": 15.2, "DD-r²SCAN": 14.1, "r²SCAN": 14.8}, "relaxation_volume_with_the_Fermi_level_at_the_conduction_band_Å3": {"HSE06": 23.0, "DD-r²SCAN": 21.5, "r²SCAN": 19.8}, "slopes_of_the_formation_energy": {"meV_per_%_of_biaxial_strain": {"(0 0 1)": {"HSE06": -197, "DD-r²SCAN": -190, "r²SCAN": -184}}, "meV_per_%_of_strain_under_uniaxial_stress": {"[1 0 0], [1 1 0], [0 1 0]": {"HSE06": -55, "DD-r²SCAN": -52, "r²SCAN": -48}}}}, {"charge": 2, "net_spin_μB": 1, "structure_in_HSE06": {"point_group_within_0.04_Å": "m", "in_words": "One V has 4 O at 1.79 to 1.81 Å, and lies on a site of Zn, which in the perfect crystal has 4 neighbours at a mean 1.98 Å. The largest moments, in μB, are 0.91 on V.", "nearest_atoms_Å": ["V 0.00 0.00 0.00", "O 0.00 -1.72 -0.51", "O 1.46 0.89 -0.57", "O -1.46 0.89 -0.57", "O 0.00 -0.01 1.81"]}, "Bader_charges_and_volumes_in_HSE06": "V +2.16 e and 8.1 Å³", "elastic_dipole_eV": {"HSE06": [6.5, 7.3, 4.0, -0.2, 0.0, 0.0], "DD-r²SCAN": [6.8, 7.6, 4.2, -0.2, 0.0, 0.0], "r²SCAN": [7.0, 7.8, 4.8, -0.1, 0.0, 0.0]}, "relaxation_volume_Å3": {"HSE06": 6.5, "DD-r²SCAN": 6.2, "r²SCAN": 6.9}, "relaxation_volume_with_the_Fermi_level_at_the_conduction_band_Å3": {"HSE06": 11.6, "DD-r²SCAN": 11.1, "r²SCAN": 10.2}, "slopes_of_the_formation_energy": {"meV_per_%_of_biaxial_strain": {"(0 0 1)": {"HSE06": -100, "DD-r²SCAN": -101, "r²SCAN": -100}}, "meV_per_%_of_strain_under_uniaxial_stress": {"[1 0 0]": {"HSE06": -23, "DD-r²SCAN": -21, "r²SCAN": -20}, "[1 1 0], [0 1 0]": {"HSE06": -31, "DD-r²SCAN": -31, "r²SCAN": -29}}}}, {"charge": 1, "net_spin_μB": 2, "structure_in_HSE06": {"point_group_within_0.04_Å": "3m", "in_words": "One V has 4 O at 1.91 to 1.92 Å, and lies on a site of Zn, which in the perfect crystal has 4 neighbours at a mean 1.98 Å. The largest moments, in μB, are 1.80 on V.", "nearest_atoms_Å": ["V 0.00 0.00 0.00", "O 0.00 1.82 -0.57", "O -1.57 -0.91 -0.57", "O 1.57 -0.91 -0.57", "O 0.00 0.00 1.92"]}, "Bader_charges_and_volumes_in_HSE06": "V +1.91 e and 9.3 Å³", "elastic_dipole_eV": {"HSE06": [3.0, 3.0, 1.1, 0.0, 0.0, 0.0], "DD-r²SCAN": [3.5, 3.5, 1.5, 0.0, 0.0, 0.0], "r²SCAN": [3.5, 3.5, 1.8, 0.0, 0.0, 0.0]}, "relaxation_volume_Å3": {"HSE06": 2.6, "DD-r²SCAN": 2.8, "r²SCAN": 3.1}, "relaxation_volume_with_the_Fermi_level_at_the_conduction_band_Å3": {"HSE06": 5.1, "DD-r²SCAN": 5.3, "r²SCAN": 4.8}, "slopes_of_the_formation_energy": {"meV_per_%_of_biaxial_strain": {"(0 0 1)": {"HSE06": -50, "DD-r²SCAN": -55, "r²SCAN": -53}}, "meV_per_%_of_strain_under_uniaxial_stress": {"[1 0 0], [1 1 0], [0 1 0]": {"HSE06": -14, "DD-r²SCAN": -15, "r²SCAN": -14}}}}], "levels": [{"transition": "(+3/+2)", "above_the_valence_band_eV": {"HSE06": 0.73, "DD-r²SCAN": 0.82, "r²SCAN": 0.2}, "growth_of_its_distance_from_the_valence_band_meV_per_GPa": {"HSE06": -55, "DD-r²SCAN": -49, "r²SCAN": -49}, "growth_of_its_distance_from_the_conduction_band_meV_per_GPa": {"HSE06": 71, "DD-r²SCAN": 65, "r²SCAN": 60}}, {"transition": "(+2/+1)", "above_the_valence_band_eV": {"HSE06": 1.41, "DD-r²SCAN": 1.53, "r²SCAN": 0.8}, "growth_of_its_distance_from_the_valence_band_meV_per_GPa": {"HSE06": -24, "DD-r²SCAN": -21, "r²SCAN": -24}, "growth_of_its_distance_from_the_conduction_band_meV_per_GPa": {"HSE06": 41, "DD-r²SCAN": 36, "r²SCAN": 34}}], "agreement_of_the_methods": "Each of the defect's volumes and slopes has 3 methods. Of the 17 that aren't close to zero, they agree on every sign, and their range is a median 11% of the largest size. They agree on the order of the charges' volumes.", "series_in_HSE06": {"hydrostatic_pressure": {"volume_change_%": [-1.5, 0.0, 1.5], "pressure_GPa": [2.25, 0.0, -2.1], "band_gap_eV": [2.559, 2.524, 2.489], "charge_+3": {"change_in_formation_energy_meV": [202, 0, -207], "the_same_at_the_conduction_band_meV": [307, 0, -312], "mean_distance_from_V_to_its_4_nearest_O_Å": [1.715, 1.717, 1.719]}, "charge_+2": {"change_in_formation_energy_meV": [86, 0, -87], "the_same_at_the_conduction_band_meV": [155, 0, -157], "mean_distance_from_V_to_its_4_nearest_O_Å": [1.799, 1.802, 1.806]}, "charge_+1": {"change_in_formation_energy_meV": [35, 0, -34], "the_same_at_the_conduction_band_meV": [70, 0, -69], "mean_distance_from_V_to_its_4_nearest_O_Å": [1.904, 1.91, 1.916]}, "(+3/+2)_above_the_valence_band_eV": [0.615, 0.731, 0.851], "(+2/+1)_above_the_valence_band_eV": [1.361, 1.411, 1.465]}, "biaxial_strain_on_(0 0 1)": {"strain_%": [-2.0, -1.0, 0.0, 1.0, 2.0], "stress_GPa": [-4.88, -2.39, 0.0, 2.27, 4.43], "volume_change_per_unit_strain": 1.04, "band_gap_eV": [2.508, 2.519, 2.524, 2.523, 2.516], "rise_of_the_valence_top_beyond_its_mean_slope_meV": [2, 1, 0, 1, 3], "charge_+3": {"change_in_formation_energy_meV": [368, 192, 0, -207, -431], "the_same_at_the_conduction_band_meV": [320, 177, 0, -211, -455], "mean_distance_from_V_to_its_4_nearest_O_Å": [1.714, 1.715, 1.717, 1.719, 1.721]}, "charge_+2": {"change_in_formation_energy_meV": [188, 98, 0, -105, -218], "the_same_at_the_conduction_band_meV": [156, 87, 0, -107, -234], "mean_distance_from_V_to_its_4_nearest_O_Å": [1.796, 1.799, 1.802, 1.806, 1.809]}, "charge_+1": {"change_in_formation_energy_meV": [94, 48, 0, -51, -105], "the_same_at_the_conduction_band_meV": [78, 43, 0, -52, -113], "mean_distance_from_V_to_its_4_nearest_O_Å": [1.901, 1.905, 1.91, 1.915, 1.921]}, "(+3/+2)_above_the_valence_band_eV": [0.551, 0.637, 0.731, 0.834, 0.945], "(+2/+1)_above_the_valence_band_eV": [1.317, 1.362, 1.411, 1.465, 1.524]}, "uniaxial_stress_along_[1 0 0]_unless_another_is_named": {"strain_%": [-1.0, 0.0, 1.0], "stress_GPa": [-1.33, 0.0, 1.3], "volume_change_per_unit_strain": 0.29, "band_gap_eV": [2.506, 2.524, 2.507], "rise_of_the_valence_top_beyond_its_mean_slope_meV": [17, 0, 16], "charge_+3": {"change_in_formation_energy_meV": [104, 0, -7], "the_same_at_the_conduction_band_meV": [50, 0, -59], "mean_distance_from_V_to_its_4_nearest_O_Å": [1.717, 1.717, 1.718]}, "charge_+2": {"direction": ["[1 0 0]", null, "[1 1 0]"], "change_in_formation_energy_meV": [57, 0, 0], "the_same_at_the_conduction_band_meV": [20, 0, -34], "mean_distance_from_V_to_its_4_nearest_O_Å": [1.802, 1.802, 1.803]}, "charge_+1": {"change_in_formation_energy_meV": [31, 0, 2], "the_same_at_the_conduction_band_meV": [13, 0, -15], "mean_distance_from_V_to_its_4_nearest_O_Å": [1.909, 1.91, 1.912]}, "(+3/+2)_above_the_valence_band_eV": [0.684, 0.731, 0.739], "(+2/+1)_above_the_valence_band_eV": [1.386, 1.411, 1.413]}}, "run_times": ["HSE06 relaxation and search for lower states of the perfect supercell, in the DFT code (300 atoms): 42 s on one H200.", "HSE06 relaxation and search for lower states, in the DFT code, 3 runs (300 atoms): 56 to 92 s each on one H100.", "HSE06 relaxations and searches for lower states under strain of the perfect supercell, in the DFT code, 4 runs (300 atoms): 83 to 149 s each on one H200.", "HSE06 relaxations and searches for lower states under strain, in the DFT code, 3 runs (300 atoms): 349 to 654 s each on one H100.", "DD-r²SCAN relaxation and search for lower states of the perfect supercell, in the DFT code (300 atoms): 66 s on one H200.", "DD-r²SCAN relaxation and search for lower states, in the DFT code, 3 runs (300 atoms): 78 to 127 s each on one H100.", "r²SCAN relaxation and search for lower states of the perfect supercell, in the DFT code (300 atoms): 86 s on 32 vCPUs (AMD EPYC).", "r²SCAN relaxation and search for lower states, in the DFT code, 3 runs (300 atoms): 231 to 1,205 s each on 32 vCPUs (Intel Xeon)."]}